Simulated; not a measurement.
{"formula": "RaCd2P2", "space_group": "P-3m1", "property": "effective masses", "method": {"name": "r²SCAN+rVV10 without spin–orbit coupling or phonons, as the bare bands' conductivity masses, averaged over each edge's carriers at 300 K", "program": "The DFT code and BoltzTraP2 26.3.1", "known_error": "In our tests against HSE06 with spin–orbit coupling, r²SCAN's mean masses were 8% off for the electrons of 12 semiconductors and 13% off for the holes of nine, which were mostly too light."}, "notes": ["A carrier's mass is the harmonic mean over directions.", "The distance to the next band is the least at one k-point, among the states within 0.1 eV of the edge.", "Spin–orbit coupling on its heavy atoms can change the masses markedly.", "Spin–orbit coupling splits a degenerate valence top, and can make the holes' density-of-states mass lighter.", "The remaining notes are on the crystal's structure and ground state.", "Nearly all the compounds of Ra from which the hull is built are copies of like elements' compounds, so a missing competing phase is likelier than usual."], "caution": "The crystal's structure or ground state is in some doubt; see the notes after the results.", "values": {"electron_mass_mₑ": 0.12, "electron_masses_by_direction_mₑ": {"in the ab plane": 0.11, "along c": 0.13}, "electron_density_of_states_mass_mₑ": 0.11, "effective_density_of_conduction_states_at_300_K_per_cm3": 9.1e+17, "conduction_bottom_at": "Γ", "distance_to_the_next_conduction_band_eV": 0.2, "hole_mass_mₑ": 0.45, "hole_masses_by_direction_mₑ": {"in the ab plane": 0.37, "along c": 0.78}, "hole_density_of_states_mass_mₑ": 0.9, "effective_density_of_valence_states_at_300_K_per_cm3": 2.2e+19, "valence_top_at": "Γ", "distance_to_the_next_valence_band_eV": 0.0}, "structure": {"cell": {"a": 4.429, "c": 7.765}, "sites": [["Ra", "1a", 0, 0, 0], ["Cd", "2d", "1/3", "2/3", 0.3726], ["P", "2d", "1/3", "2/3", 0.7261]], "relaxed_in": "r²SCAN+rVV10", "starting_structure": "a guess, made by putting other elements into another crystal's structure, with its cell estimated from like compounds, by learned potentials and a fit to DFT's volumes"}, "ground_state": {"method": "r²SCAN+rVV10", "program": "dft", "energy_above_hull_meV_per_atom": 0, "magnetic_order": "none"}, "notes_on_the_results": {"notes": ["Two bands meet at the valence top, to within 5 meV.", "The remaining notes are on the crystal's structure and ground state.", "At its size, the gap in r²SCAN+rVV10 is typically 20 to 40% too narrow, by our tests, and can be under half the real one."]}, "run_times": {"this_property": ["r²SCAN+rVV10 single point with band energies, 2 runs (5 atoms, 196 k-points): 12 s (bands at 1 k-point) and 14 s (bands at 54 k-points) on 4 vCPUs (Intel Xeon).", "r²SCAN+rVV10 single point with band energies, 5 runs (5 atoms, 196 k-points): from 8 s (bands at 221 k-points) to 13 s (bands at 320 k-points) on 16 vCPUs (Intel Xeon), summing to 52 s.", "BoltzTraP2, band interpolation and Boltzmann transport (5 atoms, 5 bands, 746 irreducible k-points): 32 s on 4 vCPUs (AMD EPYC).", "Together these used 18 vCPU-minutes."]}}